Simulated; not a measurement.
{"formula": "La5CoSi2", "space_group": "Pbam", "property": "magnetic ground state among collinear orders", "method": {"name": "r²SCAN", "program": "dft", "known_error": "On metals of V to Ni other than oxides and halides in our tests, it told rightly whether a magnet has a net moment or is an antiferromagnet in 82 of 96, made strong magnets' net moments 14% too large on average, and gave moments to 13 of 22 that have no magnetic order. Its competing phases and elements may have used any of our builds. Put on one zero, their energies agreed within 0.13 meV per atom in nine of ten, but about one magnetic run in fifty ended in another state."}, "values": {"magnetic_order": "none", "kind_of_order_is_decided_in_this_method": true, "net_moment_μB_per_formula_unit": 0.0}, "structure": {"cell": {"a": 8.042, "b": 11.949, "c": 4.676}, "sites": [["La", "2a", 0, 0, 0], ["La", "4g", 0.124, 0.3044, 0], ["La", "4h", 0.1999, 0.5712, 0.5], ["Co", "2c", 0, 0.5, 0], ["Si", "4h", 0.0861, 0.8314, 0.5]], "relaxed_in": "r²SCAN", "starting_structure": "a guess, made by putting other elements into another crystal's structure, and relaxing or resizing it with learned potentials"}, "ground_state": {"method": "r²SCAN", "program": "dft", "energy_above_hull_meV_per_atom": 0}, "notes_on_the_results": {"notes": ["No lower state came from starting with parallel or opposed spins."]}}